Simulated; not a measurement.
{"formula": "GeTe2", "space_group": "Fdd2", "property": "orbital make-up of the electronic states", "method": {"name": "r²SCAN+rVV10, with Löwdin's projections of the states", "program": "our DFT code", "known_error": "In our tests on 61 crystals, our DFT code and VASP agreed within 0.05 eV on a centre and 1 point on a share nine times in ten, but another choice of orbitals often changes a share by 10 to 60% of itself, and typically moves a centre by 0.1 eV, or by 0.3 for an early metal's d and 0.7 for a metal's p."}, "notes": ["Our DFT code projects the states on free atoms' orbitals, made orthogonal by Löwdin's method, and our own script averages over energy, so counts and shares are approximate.", "A shell's centre is the mean energy of the middle 80% of its filled states, over all its element's atoms, and its marks are the means around their 10% and 90% points. Its count includes its share of the bonds, so a formally empty shell has one too.", "Energies are from the valence-band top, and states are counted down to −17 eV. A shell may have gaps between its marks, so its centre is a mean and needn't be a level. Weight in a distant band can pull a mark far out, and the centre too.", "The shares of the highest filled and the lowest empty state are means over any states that are degenerate with them. Those within 0.3 eV can differ, since a flatter band nearby can outweigh that state.", "The rest of the states lies in shells that aren't named, such as most elements' outer s, or in no orbital, as between the atoms.", "These states are calculated without spin–orbit coupling, which would split Te 5p.", "The remaining notes are on the crystal's structure and ground state.", "Without spin–orbit coupling, a narrow gap in r²SCAN+rVV10 of a compound of Sb, Te, Hg or Tl can be too wide as well as too narrow.", "With spin–orbit coupling a gap in r²SCAN+rVV10 is usually too narrow, so it needn't be nearer the real one than the gap without."], "caution": "The crystal's structure or ground state is in some doubt; see the notes after the results.", "values": {"filled_shells": {"Ge 4s": {"electrons_per_atom": 1.4, "centre_eV": -9.18, "lower_mark_eV": -12.7, "upper_mark_eV": -5.8}, "Ge 4p": {"electrons_per_atom": 2.5, "centre_eV": null, "lower_mark_eV": null, "upper_mark_eV": -1.8}, "Te 5s": {"electrons_per_atom": 1.8, "centre_eV": -10.57, "lower_mark_eV": -12.5, "upper_mark_eV": -5.4}, "Te 5p": {"electrons_per_atom": 4.2, "centre_eV": -2.06, "lower_mark_eV": -5.4, "upper_mark_eV": -0.3}}, "shares_within_0.3_eV_of_the_valence_band_top_percent": {"Te 5p": 95, "Ge 4p": 2, "Te 5s": 1, "Ge 4s": 1, "the rest": 1}, "shares_within_0.3_eV_of_the_conduction_band_bottom_percent": {"Te 5p": 62, "Ge 4s": 25, "Ge 4p": 6, "Te 5s": 3, "the rest": 4}, "shares_of_the_highest_filled_state_percent": {"Te 5p": 97, "Ge 4p": 2, "the rest": 1}, "shares_of_the_lowest_empty_state_percent": {"Te 5p": 60, "Ge 4s": 27, "Ge 4p": 5, "Te 5s": 4, "the rest": 3}}, "structure": {"cell": {"a": 13.406, "b": 25.673, "c": 7.635}, "sites": [["Ge", "8a", 0, 0, 0], ["Ge", "16b", 0.129, 0.1108, 0.2641], ["Te", "16b", 0.0499, 0.426, 0.2836], ["Te", "16b", 0.0563, 0.3713, 0.8322], ["Te", "16b", 0.0809, 0.2678, 0.4065]], "relaxed_in": "r²SCAN+rVV10", "starting_structure": "a guess, made by putting other elements into another crystal's structure, and relaxing or resizing it with learned potentials"}, "ground_state": {"method": "r²SCAN+rVV10", "program": "our DFT code", "energy_above_hull_meV_per_atom": 40, "magnetic_order": "none"}, "notes_on_the_results": {"notes": ["Part of Ge 4p lies far down, among the s bands, which pull its lower mark down to −11.1 eV, and can pull its centre too, which comes out at −4.44 eV, so neither is given as a value.", "The remaining notes are on the crystal's structure and ground state.", "Another structure of this formula, one built by analogy with a form of GeSe₂, in space group I-42d, lies 15 meV per atom below the crystal.", "The ground state's band edges weren't searched for again with spin–orbit coupling, so its gap with that may be too wide."]}, "run_times": {"this_property": ["Our DFT code, r²SCAN+rVV10 single point with density of states (18 atoms, 5×5×5 k-mesh, 9×9×9 k-mesh for the density of states): 3.2 min on 16 vCPUs (AMD EPYC)."]}}